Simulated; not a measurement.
{"property": "segregation of a dopant, solute or vacancy to a planar fault", "host": "NiAl", "host_structure": "B2", "fault": "antiphase boundary on (1 1 2), with a shift of 1/2[1 1 -1]", "guest": "Sc on a site of Ni", "series": ["Guests on sites of Ni at the antiphase boundary on (1 1 2), with a shift of 1/2[1 1 -1] in B2 NiAl"], "definition": "A segregation energy is that of the cell with the guest at a site, less that with it at the reference, 12.3 Å from the fault's middle. A negative one means that the fault binds the guest.", "method": "r²SCAN, with plane waves and PAW, in a fixed periodic cell of 168 sites, in which the faults lie 25 Å apart and the guest 8.1 Å from its images. The learned potential PET-MAD, which knows no charge, relaxed 15 starts, with the guest or its neighbours pushed off each site. r²SCAN relaxed every atom, from each ideal site, keeping each start's symmetry. The plane waves faded out smoothly about a cutoff of 480 eV, with Gaussian smearing of 0.2 eV, and energies are taken to zero width. It was relaxed on 3×3×1 k-points, and its energy is on 9×7×2. The DFT code's search for lower electronic states ran on each final structure, on the coarser mesh, and included magnetic ones. PBEsol and RPBE repeated the main sites as single points on r²SCAN's structures, at 360 and 360 eV. The structures were scaled by 0.999 for PBEsol and 1.018 for RPBE, which brings the pure host to that functional's own volume. There is no spin–orbit coupling, and no vibration or temperature. Neighbours are listed out to 3.03 Å, or to 1.22 times the nearest one's distance if that is more.", "known_errors": "These segregation energies haven't been checked against measurements. Wider or longer cells, or denser k-meshes, moved the energies of ten substitutional solutes in nonmagnetic elemental metals by 0.005 eV (5%) on average, and at most by 0.02. Larger cells weren't tried in compounds. A search with three times the starts and no symmetry changed one of 13 cases drawn at random, none of them an interstitial, by over 0.01 eV. That was Ni in TiN, by 0.06, which can leave its site in several directions. A metal's expansion is an estimate, corrected by the finer mesh's stress and a guessed stiffness, and can differ by 0.05 Å from its relaxed structure's.", "doubts": ["Some of these results are doubtful; see the notes after them."], "segregation_energy_on_the_site_nearest_the_fault's_middle_eV": {"r2SCAN": -1.293, "PBEsol": -1.259, "RPBE": -1.169}, "agreement": "The methods agree on the sign. They span 0.124, or 10% of their mean size.", "sites": [{"height_ang": -0.52, "segregation_energy_eV": {"r2SCAN": -1.293, "PBEsol": -1.259, "RPBE": -1.169}, "r2SCAN": {"without_the_guest": {"neighbours_ang": "2 Al at 2.458, 1 Al at 2.471, 1 Al at 2.496, 1 Ni at 2.552, 1 Al at 2.602, 2 Ni at 2.605, 2 Al at 2.738, 1 Ni at 2.805, 1 Al at 2.982", "bader_charge_e": -1.52}, "neighbours_ang": "1 Ni at 2.515, 2 Ni at 2.561, 1 Al at 2.602, 3 Al at 2.732, 1 Al at 2.776, 1 Ni at 2.885, 1 Ni at 2.891, 1 Al at 2.892, 2 Al at 2.900, 1 Ni at 2.989", "move_off_the_site_ang": 0.22, "bader_charge_e": 1.34, "segregation_on_the_coarser_mesh_eV": -1.287}}, {"height_ang": -1.81, "segregation_energy_eV": {"r2SCAN": -0.514, "PBEsol": -0.511, "RPBE": -0.486}, "r2SCAN": {"without_the_guest": {"neighbours_ang": "3 Al at 2.423, 1 Al at 2.448, 2 Al at 2.476, 1 Al at 2.513, 1 Ni at 2.552, 2 Ni at 2.800, 1 Ni at 2.851", "bader_charge_e": -1.92}, "neighbours_ang": "1 Ni at 2.461, 1 Al at 2.631, 2 Al at 2.647, 1 Al at 2.713, 2 Al at 2.720, 2 Ni at 2.784, 1 Al at 2.792, 2 Ni at 2.905, 1 Al at 2.987", "move_off_the_site_ang": 0.32, "segregation_on_the_coarser_mesh_eV": -0.525}}, {"height_ang": -2.9, "segregation_energy_eV": {"r2SCAN": -0.274}, "r2SCAN": {"without_the_guest": {"neighbours_ang": "1 Al at 2.462, 1 Al at 2.468, 2 Al at 2.483, 3 Al at 2.491, 1 Al at 2.513, 2 Ni at 2.800, 1 Ni at 2.805, 1 Ni at 2.880, 2 Ni at 2.900", "bader_charge_e": -1.84}, "neighbours_ang": "1 Al at 2.627, 1 Al at 2.633, 1 Ni at 2.671, 1 Al at 2.683, 2 Al at 2.697, 2 Al at 2.706, 2 Ni at 2.708, 1 Al at 2.715, 3 Ni at 2.878", "move_off_the_site_ang": 0.06, "segregation_on_the_coarser_mesh_eV": -0.264}}, {"height_ang": -11.11, "segregation_energy_eV": {"r2SCAN": -0.034}, "r2SCAN": {"without_the_guest": {"neighbours_ang": "6 Al at 2.479, 2 Al at 2.482, 5 Ni at 2.864, 1 Ni at 2.869", "bader_charge_e": -1.94}, "neighbours_ang": "2 Al at 2.637, 5 Al at 2.670, 1 Al at 2.675, 2 Ni at 2.798, 2 Ni at 2.806, 1 Ni at 2.826, 1 Ni at 2.842", "move_off_the_site_ang": 0.01, "bader_charge_e": 1.27, "segregation_on_the_coarser_mesh_eV": -0.031}}, {"height_ang": -12.29, "role": "the reference", "stands_at_eV": 0.0, "r2SCAN": {"without_the_guest": {"neighbours_ang": "8 Al at 2.480, 6 Ni at 2.864", "bader_charge_e": -1.94}, "neighbours_ang": "2 Al at 2.637, 4 Al at 2.669, 2 Al at 2.673, 4 Ni at 2.802, 2 Ni at 2.832", "move_off_the_site_ang": 0.0, "bader_charge_e": 1.27}}], "relaxation_volume_at_the_reference_from_the_cell's_pressure_r2SCAN_ang3": 14.0, "clean_fault_r2SCAN": {"energy_mJ_per_m2": 826, "expansion_along_the_normal_ang": 0.14, "volume_for_each_site_ang3": 11.81}, "perfect_crystal_r2SCAN": {"space_group": "Pm-3m (221)", "unstrained_cell_to_which_the_indices_refer": {"a_ang": 2.864, "b_ang": 2.864, "c_ang": 2.864, "alpha": 90.0, "beta": 90.0, "gamma": 90.0}, "bulk_modulus_at_fixed_shape_and_sites_GPa": 176}, "structures_r2SCAN": {"about": "The atoms are those nearest the guest, in Å from it, with z along the fault's normal.", "cell_ang": [[8.1, 0.0, 0.0], [0.0, 9.921, 0.0], [-2.025, -2.5, 24.695]], "at_a_height_of_-0.52_ang": ["Sc 0.000 0.000 0.000", "Ni 0.002 -0.870 2.359", "Ni -2.085 0.971 1.125", "Ni 2.089 0.969 1.120", "Al 0.002 2.590 -0.254", "Al -0.005 -2.720 -0.223", "Al 2.137 -0.884 -1.456", "Al -2.133 -0.891 -1.457", "Al 0.004 0.807 -2.655", "Ni -1.964 1.595 -1.387", "Ni 1.969 1.600 -1.387", "Al 0.002 1.663 2.366", "Al -2.113 -1.574 1.209", "Al 2.115 -1.577 1.208", "Ni 0.002 -1.680 -2.472", "Al 2.009 0.038 3.491", "Al -2.006 0.038 3.492", "Ni 4.055 -0.283 -0.078", "Al 0.002 -3.356 2.331", "Ni 2.008 -3.346 -1.408", "Ni -2.010 -3.355 -1.414", "Ni 0.003 3.282 -2.555", "Al -2.071 3.443 1.212", "Al 2.077 3.441 1.211", "Ni -2.027 -0.049 -3.742", "Ni 2.034 -0.048 -3.744"], "at_the_reference": ["Sc 0.000 0.000 0.000", "Al -0.001 -2.637 -0.008", "Al 0.001 2.637 0.008", "Al -2.164 0.907 1.271", "Al 2.164 -0.907 -1.271", "Al -2.165 -0.908 -1.270", "Al 2.165 0.908 1.270", "Al 0.000 0.864 -2.530", "Al 0.000 -0.864 2.530", "Ni -1.993 -1.594 1.158", "Ni -1.992 1.593 -1.159", "Ni 1.992 -1.593 1.159", "Ni 1.993 1.594 -1.158", "Ni 0.000 -1.631 -2.315", "Ni 0.000 1.631 2.315", "Ni 4.050 0.000 0.000", "Ni 0.000 3.299 -2.363", "Ni 0.000 -3.299 2.363", "Ni -2.035 3.344 1.197", "Ni 2.035 -3.344 -1.197", "Ni -2.035 -3.346 -1.197", "Ni 2.035 3.346 1.197", "Ni -2.035 -0.033 -3.559", "Ni -2.035 0.032 3.559", "Ni 2.035 -0.032 -3.559", "Ni 2.035 0.033 3.559"]}, "notes_on_the_results": {"doubts": ["The two farthest sites differ by 0.034 eV, or 3% of the largest energy near the fault, so the reference is that uncertain.", "The guest made whole atomic planes slide, by up to 0.23 Å, which a lone guest couldn't do, so its energy there may be too low."]}, "run_times": ["r²SCAN relaxation of the perfect crystal, in the DFT code (2 atoms): 16 s on 8 vCPUs (AMD EPYC).", "a search of a boundary's structures on the learned potential PET-MAD (42 atoms): 54 s on 16 vCPUs (AMD EPYC).", "r²SCAN relaxation of a fault, with single points of it and of the perfect crystal, in the DFT code (42 atoms): 952 s on 16 vCPUs (AMD EPYC).", "a search of a guest's sites and forms on the learned potential PET-MAD (168 atoms): 51 s on 16 vCPUs (Intel Xeon).", "r²SCAN runs of the wide cell without a guest, in the DFT code, 2 runs (168 atoms): 644 to 805 s each on 16 vCPUs (Intel Xeon 6975P-C).", "r²SCAN relaxation and single point of a guest at one site, in the DFT code, 5 runs (168 atoms): 1,430 to 2,095 s each on 32 vCPUs (AMD EPYC, AMD EPYC 9755, Intel Xeon).", "PBEsol search for the perfect crystal's volume, in the DFT code (2 atoms): 5 s on 8 vCPUs (AMD EPYC).", "PBEsol single points on r²SCAN's structures, in the DFT code, 3 runs (168 atoms): 582 to 856 s each on 16 vCPUs (AMD EPYC, AMD EPYC 9755).", "RPBE search for the perfect crystal's volume, in the DFT code (2 atoms): 7 s on 8 vCPUs (AMD EPYC).", "RPBE single points on r²SCAN's structures, in the DFT code (168 atoms): 975 s on 16 vCPUs (AMD EPYC 9755).", "RPBE single points on r²SCAN's structures, in the DFT code, 2 runs (168 atoms): 919 to 1,029 s each on 32 vCPUs (AMD EPYC 9755)."]}